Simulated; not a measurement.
{"series": "Pairs of Fe on a site of Ga with a defect on a site of Ga in β-Ga2O3, at the charge +1", "what_changes": "the partner", "about": "These values are gathered from the members' own records, and the series may have further members that aren't given here. A pair of members is compared in the methods that have both. The methods disagree on it if two put it in opposite orders, each by more than any stated margin, and it's otherwise too close to tell if one is within that margin. Signs are counted likewise. A percentage is null where the mean size is within the margin. Agreement between methods doesn't show that they're right.", "quantities": [{"quantity": "the relaxation volume with the Fermi level tied to the conduction band's edge, in Å³", "methods_and_checks": ["Plane-wave PAW DFT, from supercells' stresses, with each method on its own lattice. Against measurements, and as a share of their mean size, HSE06 missed the volumes of 12 dopants in Si, Ge, GaAs and diamond by 20% on average, the pressure shifts of 16 levels in Si, Ge, GaAs and InP by 19%, and the traceless dipoles of 6 defects in Si and diamond by 26%, with every clear sign right. Most of those levels' shifts are largely the band's own. No other host was checked, and so no oxide or nitride."], "members": [{"member": "Be on a site of Ga", "HSE06": -1.2, "DD-r²SCAN": -1.0, "r²SCAN": -1.7}, {"member": "Ca on a site of Ga", "HSE06": 15.8, "DD-r²SCAN": 15.8, "r²SCAN": 15.2}, {"member": "Ge on a site of Ga", "HSE06": 8.3, "DD-r²SCAN": 8.2, "r²SCAN": 8.1}, {"member": "Hf on a site of Ga", "HSE06": 17.1, "DD-r²SCAN": 17.2, "r²SCAN": 16.7}, {"member": "Mg on a site of Ga", "HSE06": 6.5, "DD-r²SCAN": 6.6, "r²SCAN": 6.0}, {"member": "Si on a site of Ga", "HSE06": 4.7, "DD-r²SCAN": 4.7, "r²SCAN": 4.4}, {"member": "Sn on a site of Ga", "HSE06": 15.4, "DD-r²SCAN": 15.2, "r²SCAN": 15.3}, {"member": "Zn on a site of Ga", "HSE06": 6.5, "DD-r²SCAN": 6.6, "r²SCAN": 5.7}, {"member": "Zr on a site of Ga", "HSE06": 17.5, "DD-r²SCAN": 17.6, "r²SCAN": 17.4}], "agreement": {"margin": 0.7, "all methods": {"on_each_member's_sign": {"agree": 9, "disagree": 0}, "on_each_pair's_order": {"agree": 33, "disagree": 0, "too_close_to_tell": 3}}, "DD-r²SCAN against HSE06": {"on_each_member's_sign": {"agree": 9, "disagree": 0}, "on_each_pair's_order": {"agree": 33, "disagree": 0, "too_close_to_tell": 3}, "mean_difference": 0.0333, "mean_absolute_difference_as_percent_of_the_mean_size": 1.0, "mean_absolute_difference_in_changes_between_members_as_percent_of_their_mean_size": 1.8}, "r²SCAN against HSE06": {"on_each_member's_sign": {"agree": 9, "disagree": 0}, "on_each_pair's_order": {"agree": 33, "disagree": 0, "too_close_to_tell": 3}, "mean_difference": -0.389, "mean_absolute_difference_as_percent_of_the_mean_size": 3.8, "mean_absolute_difference_in_changes_between_members_as_percent_of_their_mean_size": 3.7}}}]}